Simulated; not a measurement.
{"series": "Pairs of an interstitial N with a defect on a site of Si in 4H-SiC, at the charge +1", "what_changes": "the partner", "about": "These values are gathered from the members' own records, and the series may have further members that aren't given here. A pair of members is compared in the methods that have both. The methods disagree on it if two put it in opposite orders, each by more than any stated margin, and it's otherwise too close to tell if one is within that margin. Signs are counted likewise. A percentage is null where the mean size is within the margin. Agreement between methods doesn't show that they're right.", "quantities": [{"quantity": "the relaxation volume with the Fermi level tied to the conduction band's edge, in Å³", "methods_and_checks": ["Plane-wave PAW DFT, from supercells' stresses, with each method on its own lattice. Against measurements, and as a share of their mean size, HSE06 missed the volumes of 12 dopants in Si, Ge, GaAs and diamond by 20% on average, the pressure shifts of 16 levels in Si, Ge, GaAs and InP by 19%, and the traceless dipoles of 6 defects in Si and diamond by 26%, with every clear sign right. Most of those levels' shifts are largely the band's own. No other host was checked, and so no oxide or nitride."], "members": [{"member": "As on a site of Si", "HSE06": 13.4, "DD-r²SCAN": 13.6, "r²SCAN": 13.9}, {"member": "P on a site of Si", "HSE06": 8.9, "DD-r²SCAN": 9.1, "r²SCAN": 9.3}, {"member": "Ti on a site of Si", "HSE06": 14.0, "DD-r²SCAN": 14.2, "r²SCAN": 14.4}], "agreement": {"margin": 0.7, "all methods": {"on_each_member's_sign": {"agree": 3, "disagree": 0}, "on_each_pair's_order": {"agree": 2, "disagree": 0, "too_close_to_tell": 1}}, "DD-r²SCAN against HSE06": {"on_each_member's_sign": {"agree": 3, "disagree": 0}, "on_each_pair's_order": {"agree": 2, "disagree": 0, "too_close_to_tell": 1}, "mean_difference": 0.2, "mean_absolute_difference_as_percent_of_the_mean_size": 1.7, "mean_absolute_difference_in_changes_between_members_as_percent_of_their_mean_size": 0.0}, "r²SCAN against HSE06": {"on_each_member's_sign": {"agree": 3, "disagree": 0}, "on_each_pair's_order": {"agree": 2, "disagree": 0, "too_close_to_tell": 1}, "mean_difference": 0.433, "mean_absolute_difference_as_percent_of_the_mean_size": 3.6, "mean_absolute_difference_in_changes_between_members_as_percent_of_their_mean_size": 2.0}}}]}